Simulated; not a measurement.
{"material": "amorphous Si₆₆Y₂₆Al₈ oxide", "family": "silicate, aluminate and oxynitride glasses", "design": {"Al": 8, "Mg": 0, "Sr": 0, "La": 0, "Y": 26, "Sc": 0, "Ta": 0, "Ti": 0, "nitrogen": 0}, "nominal_atomic_percent": {"Si": 23.32, "Y": 9.19, "Al": 2.83, "O": 64.66}, "method": "One small cell of this glass, which a learned potential quenched from the melt. r²SCAN in the DFT code relaxed the atoms without spin, in a cell whose volume the potential had set, and HSE06 was run on the result. A gap lies between a cell's highest filled and lowest empty levels at Γ, so tail and defect states count. The formation energy is from the elements' crystals and O₂ and N₂ molecules, with no correction. The quench is many orders of magnitude faster than any real melt's, and the glass has no hydrogen or pores, so a deposited film may be denser or lighter. This composition may crystallise or unmix when it is really melted.", "check_against_measurements": "None of these values has been checked against measurements.", "atoms_in_the_cell": {"Al": 2, "O": 53, "Si": 19, "Y": 8}, "shows_crystalline_order": false, "formation_energy_ev_per_atom": -3.162, "r2scan_gap_ev": 5.098, "hse06_gap_ev": 6.179, "relaxation": {"converged": true, "steps": 6, "energy_change_ev": -0.083, "largest_force_left_ev_per_angstrom": 0.049}, "structure_from_the_learned_potential": {"cubic_cell_side_angstrom": 10.517, "positions_angstrom": {"Al": [[9.105, 2.386, 6.942], [2.563, 4.863, 8.028]], "O": [[7.5, 1.932, 7.534], [4.039, 4.849, 1.152], [8.538, 9.92, 2.101], [9.072, 8.603, 10.358], [10.435, 6.458, 4.067], [0.42, 10.253, 1.054], [9.419, 3.873, 7.891], [6.322, 5.301, 2.427], [10.375, 7.912, 2.079], [0.191, 6.475, 6.737], [10.345, 1.864, 3.615], [4.903, 8.664, 0.173], [2.575, 2.522, 4.919], [10.034, 9.15, 4.417], [5.089, 3.627, 5.269], [8.053, 3.006, 9.925], [1.95, 8.158, 3.95], [10.502, 9.346, 7.826], [5.961, 2.964, 1.215], [8.443, 2.844, 5.233], [3.311, 4.861, 3.758], [0.057, 1.568, 7.951], [9.037, 4.195, 3.076], [6.503, 7.342, 5.812], [9.549, 5.299, 10.265], [0.115, 2.933, 10.133], [6.494, 1.964, 3.608], [8.404, 5.709, 5.711], [2.895, 0.077, 4.148], [5.519, 0.317, 1.717], [5.776, 9.123, 7.581], [1.812, 0.886, 9.688], [2.974, 10.366, 1.153], [1.735, 6.073, 9.001], [6.641, 10.029, 5.231], [4.143, 0.99, 6.399], [4.295, 8.664, 5.323], [1.562, 0.361, 6.284], [9.43, 0.724, 6.117], [2.038, 6.221, 1.676], [0.077, 4.171, 5.186], [1.847, 8.601, 10.001], [4.19, 8.736, 2.713], [5.667, 3.113, 8.784], [6.178, 5.228, 10.268], [1.562, 3.792, 2.087], [2.16, 3.226, 8.483], [2.899, 4.778, 6.337], [3.934, 2.201, 2.629], [8.132, 7.397, 7.996], [4.159, 5.36, 8.738], [6.562, 5.307, 7.554], [6.733, 0.644, 9.628]], "Si": [[5.652, 4.747, 8.786], [1.739, 10.068, 0.082], [10.093, 5.717, 5.53], [0.143, 0.151, 7.009], [1.109, 2.207, 9.07], [2.782, 4.868, 2.231], [6.965, 2.119, 9.094], [9.64, 9.19, 1.224], [3.342, 8.981, 4.073], [5.684, 4.571, 1.167], [4.468, 9.649, 1.387], [5.461, 1.845, 2.324], [9.704, 3.217, 4.186], [0.343, 8.015, 3.697], [7.444, 6.509, 6.863], [5.802, 8.831, 6.01], [3.482, 3.952, 5.119], [2.82, 1.004, 5.554], [9.385, 3.863, 9.515]], "Y": [[3.215, 6.866, 10.332], [6.041, 1.61, 5.868], [8.567, 0.16, 4.082], [6.955, 4.388, 4.181], [10.405, 7.372, 8.69], [10.413, 5.445, 1.753], [6.89, 9.066, 9.403], [1.881, 1.662, 2.609]]}}, "structure_relaxed_by_dft": {"cubic_cell_side_angstrom": 10.517, "positions_angstrom": {"Al": [[9.098, 2.392, 6.949], [2.552, 4.847, 8.009]], "O": [[7.492, 1.937, 7.543], [4.03, 4.841, 1.133], [8.565, 9.913, 2.115], [9.115, 8.603, 10.366], [10.447, 6.443, 4.092], [0.455, 10.252, 1.088], [9.434, 3.888, 7.888], [6.308, 5.285, 2.412], [10.384, 7.907, 2.105], [0.224, 6.447, 6.754], [10.327, 1.855, 3.628], [4.954, 8.666, 0.196], [2.596, 2.516, 4.903], [10.044, 9.126, 4.454], [5.074, 3.658, 5.281], [8.053, 3.036, 9.908], [1.956, 8.155, 3.949], [0.004, 9.369, 7.816], [5.949, 2.961, 1.173], [8.404, 2.843, 5.237], [3.31, 4.851, 3.731], [0.047, 1.578, 7.96], [9.019, 4.187, 3.079], [6.515, 7.346, 5.813], [9.551, 5.309, 10.266], [0.128, 2.962, 10.116], [6.449, 2.025, 3.586], [8.412, 5.711, 5.721], [2.902, 0.074, 4.152], [5.529, 0.323, 1.748], [5.793, 9.1, 7.596], [1.803, 0.88, 9.697], [3.005, 10.355, 1.138], [1.725, 6.046, 9.011], [6.617, 10.025, 5.225], [4.162, 0.969, 6.385], [4.285, 8.655, 5.345], [1.569, 0.381, 6.283], [9.423, 0.73, 6.121], [2.023, 6.18, 1.646], [0.051, 4.151, 5.2], [1.827, 8.593, 10.002], [4.207, 8.741, 2.725], [5.658, 3.117, 8.792], [6.166, 5.245, 10.257], [1.539, 3.773, 2.099], [2.173, 3.198, 8.447], [2.856, 4.791, 6.309], [3.904, 2.232, 2.551], [8.151, 7.39, 8.008], [4.154, 5.356, 8.704], [6.569, 5.315, 7.563], [6.746, 0.669, 9.664]], "Si": [[5.645, 4.746, 8.776], [1.756, 10.061, 0.091], [10.103, 5.698, 5.552], [0.144, 0.173, 7.008], [1.116, 2.209, 9.067], [2.775, 4.84, 2.213], [6.963, 2.133, 9.099], [9.666, 9.19, 1.24], [3.345, 8.977, 4.078], [5.677, 4.564, 1.143], [4.499, 9.648, 1.399], [5.442, 1.867, 2.293], [9.673, 3.206, 4.199], [0.348, 8.0, 3.724], [7.454, 6.515, 6.871], [5.797, 8.829, 6.018], [3.47, 3.97, 5.106], [2.833, 1.011, 5.552], [9.393, 3.88, 9.507]], "Y": [[3.194, 6.847, 10.311], [6.042, 1.629, 5.856], [8.572, 0.122, 4.099], [6.923, 4.425, 4.19], [10.404, 7.406, 8.682], [10.384, 5.436, 1.756], [6.912, 9.083, 9.41], [1.875, 1.634, 2.602]]}}, "run_times": ["a learned potential's quench at 7 K/ps in LAMMPS, 4 melts to a run, 4 runs (399 atoms): 3,079 to 3,616 s each on 4 vCPUs (AMD EPYC, Intel Xeon).", "a learned potential's quench of 6 small cells in LAMMPS (82 atoms): 242 s on 4 vCPUs (AMD EPYC).", "r²SCAN relaxation, 6 runs (82 atoms): 19 to 42 s each on 16 vCPUs (AMD EPYC, Intel Xeon).", "r²SCAN single point, 6 runs (82 atoms): 6 to 17 s each on 16 vCPUs (AMD EPYC, Intel Xeon).", "HSE06 single point, 6 runs (82 atoms): 12 to 31 s each on 16 vCPUs (AMD EPYC, Intel Xeon)."]}